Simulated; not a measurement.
{"property": "nucleation of a metal on a surface: a small cluster, flat against heaped", "metal": "Ta", "atoms": 2, "substrate": "bare β-Si₃N₄(0001)", "series": ["Ta clusters on bare β-Si₃N₄(0001), by the number of atoms", "Clusters of 2 atoms on bare β-Si₃N₄(0001), by the metal", "Clusters of 2 Ta atoms, by the substrate"], "slab": "The slab was cut from the bulk crystal, with five atomic planes. Its lowest layers are held at the bulk's places, and their cut bonds are capped with H. Its top was annealed with the learned potential PET-MAD-S 1.6, and r²SCAN+rVV10 then chose among several forms. Its cell has 123 atoms. This is the cleaved face, whose threefold Si and twofold N atoms have states in the gap. The crystal's own narrow channels run straight through the slab, to its held back. So a structure in which the slab's atoms have moved far can count some of that gain as binding.", "method": "Plane-wave PAW DFT, with a dipole correction, a 2×2 k-mesh and 0.03 eV of Gaussian smearing, from which the energies are extrapolated to none. r²SCAN+rVV10 (cutoff 510 eV) chose the structures. PBEsol (510 eV) and rev-vdW-DF2 (510 eV) relaxed those again wherever they give a value, with no wider search. All are on r²SCAN+rVV10's lattice. HSE06+D3(BJ) (510 eV) gives single points on r²SCAN+rVV10's structures. In the DFT code each final energy had a search for lower electronic states with collinear spins, which doesn't try every magnetic order. There is no spin–orbit, zero-point or thermal term, and no vibrations were calculated. The free atom is in each method's lowest state, which needn't be the real atom's.", "search": "The learned potentials PET-MAD-S v1.6.0 and PET-OMat-S v1.0.0 (with D3) and a third one relaxed 350 random, grown and altered starts, and any that split or came within 4.3 Å of its periodic image was dropped. r²SCAN+rVV10 at 450 eV on a 1×1 k-mesh shifted off Γ began to relax 9 of their low structures, and went on with 5, of which 3 had the full settings. A potential also chose some of the relaxations' steps, but every structure here ends on DFT's own forces (at most 0.06 eV/Å, or 0.08 in the other relaxed methods).", "definitions": "A cluster is heaped if an atom sits on top of others, or stands over 1.2 Å above one and clearly further from the slab, so an upright one counts. Any other is called flat, and can be tilted, puckered or even three-dimensional. Either may be a saddle. One under which a bond of the slab has parted counts apart, as reacted. Reactions, alloying and defects weren't searched for. But for their difference, the energies are of the lower of flat and heaped, and a positive binding is a gain.", "known_errors": "This method missed our own marks against measurements. In r²SCAN+rVV10, dimers' binding on metals had a median error of 47% (0.09 eV; always guessing the measured median gives 34%), too strong in 6 of 14, with the right sign in 10 of 11 changes over 0.1 eV. Lone atoms' binding, nearly all on metals, had a median error of 26% (0.53 eV; always guessing the measured median gives 15%), too strong in 21 of 26, with the right sign in 48 of 62 changes over 0.1 eV. Whether the flat cluster of six is the lower gave the observed wetting in 50 of 59 pairs, and wrongly said 'wets' in 9 and 'does not wet' in 0, while guessing that metals alone are wetted gets 50. No nitride, silica or passivated face was among these. A search of twice the effort from another seed, on 25 random pairs of this sort, ended over 0.1 eV lower for 8 of 129 structures and as much higher for 1 (by at most 1.2 eV, or 11% of that one's binding against free atoms). It found 6 forms that the first hadn't, and missed 3. With a denser mesh (and a metal one layer thicker) or a wider sheet, the binding per atom of 12 clusters of four against free atoms moved by at most 0.09 eV (2%). Heaped less flat moved by at most 0.11 eV (10% of its mean size), but for one case whose new search missed the lowest heap, by 2.0 eV.", "doubts": ["Some of these results are doubtful; see the notes after them."], "note": "Its flat form's atoms differ in height by 1.3 Å, so that form isn't a level layer. Its heaped form reaches 1.5 Å deeper than the flat one, into the surface or a hollow of it, and so isn't a mound on top.", "energies_eV": {"heaped less flat, for the whole cluster (positive if flat is lower)": {"r²SCAN+rVV10": 0.4, "PBEsol": 0.04, "rev-vdW-DF2": 0.19, "HSE06+D3(BJ)": 0.25}, "binding per atom, against lone adatoms": {"r²SCAN+rVV10": -0.7, "PBEsol": -0.73, "rev-vdW-DF2": -0.67, "HSE06+D3(BJ)": -0.56}, "binding of the last atom, against a lone adatom": {"r²SCAN+rVV10": -1.4, "PBEsol": -1.45, "rev-vdW-DF2": -1.35, "HSE06+D3(BJ)": -1.11}, "energy per atom over the bulk metal": {"r²SCAN+rVV10": 0.66, "PBEsol": 0.7, "rev-vdW-DF2": 0.62}, "binding per atom, against free atoms": {"r²SCAN+rVV10": 7.64, "PBEsol": 8.23, "rev-vdW-DF2": 7.64, "HSE06+D3(BJ)": 7.66}}, "agreement_on_the_sign": {"heaped less flat, for the whole cluster (positive if flat is lower)": "too close to tell, as a value is within 0.05 eV of zero", "binding per atom, against lone adatoms": "all 4 methods agree"}, "structures_in_r²SCAN+rVV10": {"surface_cell_ang": [[13.16, 0.0], [-6.58, 11.4]], "flat": {"shape": "a line", "raised_atoms": 0, "distances_between_neighbours_ang": [2.54], "each_atom's_nearest_in_the_slab_ang": ["N 2.02, N 2.08", "N 1.94"], "heights_over_the_clean_slab's_highest_atom_but_H_ang": [-0.01, 1.3], "largest_move_of_a_slab_atom_but_H_ang": 0.49, "bader_charge_e": 2.28, "atoms'_Hirshfeld_moments_muB": [0.0, 0.0], "moment_of_the_cell_muB": 0.0, "highest_filled_and_lowest_empty_level_on_the_mesh_from_the_vacuum_eV": [-4.51, -3.54], "binding_within_the_cluster_lifted_off_and_frozen_eV": 3.28, "binding_of_that_frozen_cluster_to_the_slab_eV": 12.01, "distance_to_its_periodic_image_ang": 11.1, "atoms_from_its_middle_ang": ["Ta -1.07 0.19 -0.65", "Ta 1.07 -0.19 0.65"], "nearest_slab_atoms_ang": ["N 1.84 -1.02 -0.93", "N -0.80 2.15 -1.04", "N -2.58 -1.21 -0.97", "Si -3.43 0.30 -0.74", "Si 0.55 -2.23 -0.82", "N -2.91 1.08 -2.34", "Si 0.89 2.05 -0.83", "Si -1.85 2.47 -2.35", "N -0.41 -2.25 -2.29", "Si -2.19 -2.17 -2.30", "Si 2.16 -0.17 -2.40", "N 1.41 1.39 -2.40"]}, "heaped": {"shape": "a line", "raised_atoms": 1, "distances_between_neighbours_ang": [2.37], "each_atom's_nearest_in_the_slab_ang": ["N 2.45, N 2.45, N 2.45, Si 2.66, Si 2.66, Si 2.66", "N 2.34, N 2.34, N 2.35, N 2.36, N 2.36, N 2.37"], "heights_over_the_clean_slab's_highest_atom_but_H_ang": [0.89, -1.48], "largest_move_of_a_slab_atom_but_H_ang": 0.57, "bader_charge_e": 2.95, "atoms'_Hirshfeld_moments_muB": [0.7, 0.6], "moment_of_the_cell_muB": 2.0, "highest_filled_and_lowest_empty_level_on_the_mesh_from_the_vacuum_eV": [-5.01, -4.09], "binding_within_the_cluster_lifted_off_and_frozen_eV": 3.82, "binding_of_that_frozen_cluster_to_the_slab_eV": 11.07, "distance_to_its_periodic_image_ang": 13.2, "atoms_from_its_middle_ang": ["Ta 0.00 0.00 1.18", "Ta 0.00 0.00 -1.18"], "nearest_slab_atoms_ang": ["N 1.89 -0.87 -0.11", "N -1.70 -1.20 -0.11", "N -0.20 2.08 -0.11", "N 0.18 -2.34 -1.44", "N 1.93 1.33 -1.44", "N -2.12 1.01 -1.44", "Si 1.01 -2.28 0.27", "Si 1.47 2.03 0.27", "Si -2.49 0.26 0.27", "Si 2.77 -0.21 -1.39", "Si -1.58 -2.29 -1.39", "Si -1.20 2.51 -1.38", "N 2.16 -1.00 -2.87", "N -1.95 -1.37 -2.87", "N -0.22 2.38 -2.87", "Si 1.16 -2.43 -2.86", "Si 1.52 2.22 -2.86", "Si -2.69 0.21 -2.86"]}}, "states_in_HSE06+D3(BJ)": {"flat": {"moment_of_the_cell_muB": 0.0, "highest_filled_and_lowest_empty_level_on_the_mesh_from_the_vacuum_eV": [-4.75, -3.18]}, "heaped": {"moment_of_the_cell_muB": 2.0, "highest_filled_and_lowest_empty_level_on_the_mesh_from_the_vacuum_eV": [-5.23, -3.77]}, "clean slab": {"band_edges_from_the_vacuum_on_a_3x3_mesh_through_Gamma_eV": [-6.75, -3.02]}, "D3's_part_of_heaped_less_flat_which_can_jump_with_coordination_eV": -0.25}, "lone_adatom": {"binding_against_the_free_atom_eV": {"r²SCAN+rVV10": 8.34, "PBEsol": 8.95, "rev-vdW-DF2": 8.31, "HSE06+D3(BJ)": 8.21}, "in_r²SCAN+rVV10": {"each_atom's_nearest_in_the_slab_ang": ["N 2.03, N 2.03, N 2.17"], "heights_over_the_clean_slab's_highest_atom_but_H_ang": [0.36], "largest_move_of_a_slab_atom_but_H_ang": 0.53, "bader_charge_e": 1.85, "atoms'_Hirshfeld_moments_muB": [1.0], "moment_of_the_cell_muB": 1.0, "highest_filled_and_lowest_empty_level_on_the_mesh_from_the_vacuum_eV": [-5.38, -4.03]}}, "free_atom's_unpaired_electrons": {"r²SCAN+rVV10": 3.0, "PBEsol": 3.0, "rev-vdW-DF2": 3.0, "HSE06+D3(BJ)": 3.0}, "bulk_metal_cohesive_energy_eV": {"r²SCAN+rVV10": 8.3, "PBEsol": 8.93, "rev-vdW-DF2": 8.26}, "clean_slab_in_r²SCAN+rVV10": {"band_edges_from_the_vacuum_on_a_3x3_mesh_through_Gamma_eV": [-6.19, -3.34]}, "notes_on_the_results": {"doubts": ["An atom of the heaped cluster lies 1.5 Å below the slab's highest atom but H, and so in the surface or a hollow of it.", "The lone adatom is only metastable. A separate search found one that stretches or opens a bond of the surface, and is more strongly bound by 0.45 eV in PBEsol (5% of its binding), 0.40 eV in r²SCAN+rVV10 (5% of its binding) and 0.40 eV in rev-vdW-DF2 (5% of its binding)."]}, "run_times": ["relaxations with a learned potential, and not DFT, 6 runs (124 to 125 atoms): 1 to 15 s each on one shared H100.", "search for a cluster's structures on the learned potential PET-MAD-S v1.6.0, 2 runs (124 to 125 atoms): 513 to 1,337 s each on 8 vCPUs (AMD EPYC, Intel Xeon).", "search for a cluster's structures on the learned potential PET-OMat-S v1.0.0, 2 runs (124 to 125 atoms): 393 to 828 s each on 8 vCPUs (AMD EPYC).", "r²SCAN+rVV10 points of a first look at a cluster, in the DFT code, 7 runs (124 to 125 atoms): 178 to 585 s each on 8 vCPUs (AMD EPYC, AMD EPYC 9755, Intel Xeon).", "r²SCAN+rVV10 points of a first look at a cluster (first steps chosen on PET-MAD-S v1.6.0, corrected to them), in the DFT code, 3 runs (124 to 125 atoms): 134 to 394 s each on 8 vCPUs (AMD EPYC, AMD EPYC 9755).", "r²SCAN+rVV10 points of a first look at a cluster (first steps chosen on PET-OMat-S v1.0.0, corrected to them), in the DFT code, 6 runs (124 to 125 atoms): 168 to 575 s each on 8 vCPUs (AMD EPYC, AMD EPYC 9755, Intel Xeon).", "r²SCAN+rVV10 points that relax a cluster (first steps chosen on PET-OMat-S v1.0.0, corrected to them), in the DFT code, 4 runs (124 to 125 atoms): 66 to 617 s each on 8 vCPUs (AMD EPYC, AMD EPYC 9755, Intel Xeon).", "r²SCAN+rVV10 points that relax a cluster, in the DFT code, 2 runs (124 to 125 atoms): 97 to 147 s each on 8 vCPUs (AMD EPYC 9755).", "r²SCAN+rVV10 points that relax a cluster (first steps chosen on PET-MAD-S v1.6.0, corrected to them), in the DFT code, 2 runs (124 to 125 atoms): 146 to 404 s each on 8 vCPUs (AMD EPYC, Intel Xeon).", "r²SCAN+rVV10 points that relax a cluster, with the search for lower states, in the DFT code, 2 runs (124 to 125 atoms): 279 to 1,434 s each on 16 vCPUs (Intel Xeon).", "r²SCAN+rVV10 points that relax a cluster, with the search for lower states (first steps chosen on PET-MAD-S v1.6.0, corrected to them), in the DFT code (125 atoms): 1,656 s on 16 vCPUs (Intel Xeon).", "r²SCAN+rVV10 points that relax a cluster, with the search for lower states (first steps chosen on PET-OMat-S v1.0.0, corrected to them), in the DFT code, 2 runs (124 to 125 atoms): 896 to 1,088 s each on 16 vCPUs (AMD EPYC 9755, Intel Xeon).", "PBEsol points that relax a cluster, with the search for lower states (first steps chosen on PET-MAD-S v1.6.0, corrected to them), in the DFT code (125 atoms): 867 s on 16 vCPUs (Intel Xeon).", "rev-vdW-DF2 points that relax a cluster, with the search for lower states (first steps chosen on PET-MAD-S v1.6.0, corrected to them), in the DFT code (125 atoms): 190 s on 16 vCPUs (AMD EPYC).", "HSE06+D3(BJ) single point of a cluster on its slab, with the search for lower states, in the DFT code, 2 runs (125 atoms): 58 to 79 s each on one H100.", "r²SCAN+rVV10 single points of a cluster lifted off its slab, with the search for lower states, in the DFT code, 2 runs (2 atoms): 66 to 303 s each on 8 vCPUs (AMD EPYC 9755, Intel Xeon).", "PBEsol points that relax a cluster, with the search for lower states (first steps chosen on PET-OMat-S v1.0.0, corrected to them), in the DFT code, 2 runs (124 to 125 atoms): 419 to 521 s each on 16 vCPUs (AMD EPYC, Intel Xeon).", "rev-vdW-DF2 points that relax a cluster, with the search for lower states (first steps chosen on PET-OMat-S v1.0.0, corrected to them), in the DFT code, 2 runs (124 to 125 atoms): 353 to 384 s each on 16 vCPUs (AMD EPYC, Intel Xeon).", "r²SCAN+rVV10 relaxation of a clean slab (123 atoms): 102 s on 16 vCPUs (AMD EPYC).", "test of whether clusters break a slab's bonds, on the learned potential PET-MAD-S v1.6.0 (127 atoms): 442 s on 4 vCPUs (AMD EPYC).", "test of whether clusters break a slab's bonds, on the learned potential PET-OMat-S v1.0.0 (127 atoms): 355 s on 4 vCPUs (AMD EPYC).", "drawing of a cluster's random starts, 14 runs (124 to 129 atoms): 3 to 5 s each on 4 vCPUs (AMD EPYC, Intel Xeon).", "PBEsol relaxation of a clean slab, 2 runs (123 atoms): 16 to 69 s each on 16 vCPUs (AMD EPYC).", "rev-vdW-DF2 relaxation of a clean slab, 2 runs (123 atoms): 26 to 96 s each on 16 vCPUs (AMD EPYC).", "HSE06+D3(BJ) single point of a cluster on its slab, with the search for lower states, in the DFT code (124 atoms): 1,652 s on 32 vCPUs (AMD EPYC 9755).", "r²SCAN+rVV10 single point of a clean slab, with the search for lower states, in the DFT code (123 atoms): 106 s on 16 vCPUs (AMD EPYC).", "r²SCAN+rVV10 states of a free atom in the DFT code (1 atoms): 64 s on 8 vCPUs (AMD EPYC).", "r²SCAN+rVV10 relaxation of a bulk metal in the DFT code (1 atoms): 15 s on 8 vCPUs (AMD EPYC).", "r²SCAN+rVV10 single point of a clean slab, for its band edges, in the DFT code (123 atoms): 8 s on one H200.", "PBEsol single point of a clean slab, with the search for lower states, in the DFT code (123 atoms): 71 s on 16 vCPUs (AMD EPYC).", "PBEsol states of a free atom in the DFT code (1 atoms): 22 s on 8 vCPUs (AMD EPYC).", "PBEsol relaxation of a bulk metal in the DFT code (1 atoms): 12 s on 8 vCPUs (AMD EPYC).", "rev-vdW-DF2 single point of a clean slab, with the search for lower states, in the DFT code (123 atoms): 98 s on 16 vCPUs (AMD EPYC).", "rev-vdW-DF2 states of a free atom in the DFT code (1 atoms): 44 s on 8 vCPUs (AMD EPYC).", "rev-vdW-DF2 relaxation of a bulk metal in the DFT code (1 atoms): 13 s on 8 vCPUs (AMD EPYC).", "HSE06+D3(BJ) single point of a clean slab, with the search for lower states, in the DFT code (123 atoms): 38 s on one H100.", "HSE06+D3(BJ) states of a free atom in the DFT code (1 atoms): 63 s on 8 vCPUs (AMD EPYC).", "HSE06+D3(BJ) single point of a clean slab, for its band edges, in the DFT code (123 atoms): 11 s on one H100."]}